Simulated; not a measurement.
{"property": "segregation of a dopant, solute or vacancy to a planar fault", "host": "WSi2", "host_structure": "C11b", "fault": "stacking fault on (1 1 0), with a shift of 1/4[1 -1 1]", "guest": "Ga on a site of W", "series": ["Guests on sites of W at the stacking fault on (1 1 0), with a shift of 1/4[1 -1 1] in C11b WSi2"], "definition": "A segregation energy is that of the cell with the guest at a site, less that with it at the reference, 12.5 Å from the fault's middle. A negative one means that the fault binds the guest.", "method": "r²SCAN in our DFT code, with plane waves and PAW, in a fixed periodic cell of 132 sites, in which the faults lie 25 Å apart and the guest 9.0 Å from its images. The learned potential PET-MAD, which knows no charge, relaxed 15 starts, with the guest or its neighbours pushed off each site. r²SCAN relaxed every atom, from each ideal site, keeping each start's symmetry. The plane waves faded out smoothly about a cutoff of 360 eV, with Gaussian smearing of 0.2 eV, and energies are taken to zero width. It was relaxed on 3×3×1 k-points, and its energy is on 8×8×2. Our DFT code's search for lower electronic states ran on each final structure, on the coarser mesh, and included magnetic ones. PBEsol and RPBE repeated the main sites as single points on r²SCAN's structures, at 330 and 330 eV. The structures were scaled by 0.999 for PBEsol and 1.011 for RPBE, which brings the pure host to that functional's own volume. As one of a random few per cent, r²SCAN's single points were repeated in VASP 6.6.1, at 520 eV and from our DFT code's moments, on the coarser mesh and with our DFT code's change to the finer one added. There is no spin–orbit coupling, and no vibration or temperature. Neighbours are listed out to 3.15 Å, or to 1.22 times the nearest one's distance if that is more.", "known_errors": "These segregation energies haven't been checked against measurements. Wider or longer cells, or denser k-meshes, moved the energies of ten substitutional solutes in nonmagnetic elemental metals by 0.005 eV (5%) on average, and at most by 0.02. Larger cells weren't tried in compounds. A search with three times the starts and no symmetry changed one of 13 cases drawn at random, none of them an interstitial, by over 0.01 eV. That was Ni in TiN, by 0.06, which can leave its site in several directions. A metal's expansion is an estimate, corrected by the finer mesh's stress and a guessed stiffness, and can differ by 0.05 Å from its relaxed structure's.", "segregation_energy_on_the_site_nearest_the_fault's_middle_eV": {"r2SCAN": -0.104, "PBEsol": -0.061, "RPBE": -0.048, "r2SCAN in VASP": -0.102}, "agreement": "The methods agree on the sign. They span 0.056, or 71% of their mean size.", "lowest_site_near_the_fault": {"height_ang": -3.37, "segregation_energy_eV": {"r2SCAN": -0.309, "PBEsol": -0.292, "RPBE": -0.298, "r2SCAN in VASP": -0.312}}, "sites": [{"height_ang": -1.12, "segregation_energy_eV": {"r2SCAN": -0.104, "PBEsol": -0.061, "RPBE": -0.048, "r2SCAN in VASP": -0.102}, "r2SCAN": {"without_the_guest": {"neighbours_ang": "4 Si at 2.591, 2 Si at 2.602, 2 Si at 2.608, 2 Si at 2.636", "bader_charge_e": 0.06}, "neighbours_ang": "2 Si at 2.503, 2 Si at 2.599, 2 Si at 2.603, 1 Si at 2.709, 1 Si at 2.716, 2 Si at 2.729, 1 W at 3.072, 1 W at 3.080", "move_off_the_site_ang": 0.2, "bader_charge_e": 0.43, "segregation_on_the_coarser_mesh_eV": -0.191}}, {"height_ang": -3.37, "segregation_energy_eV": {"r2SCAN": -0.309, "PBEsol": -0.292, "RPBE": -0.298, "r2SCAN in VASP": -0.312}, "r2SCAN": {"without_the_guest": {"neighbours_ang": "8 Si at 2.611, 2 Si at 2.616", "bader_charge_e": 0.1}, "neighbours_ang": "2 Si at 2.535, 2 Si at 2.634, 4 Si at 2.671, 2 Si at 2.873, 2 W at 3.006", "move_off_the_site_ang": 0.28, "bader_charge_e": 0.36, "segregation_on_the_coarser_mesh_eV": -0.318}}, {"height_ang": -5.64, "segregation_energy_eV": {"r2SCAN": 0.028}, "r2SCAN": {"without_the_guest": {"neighbours_ang": "2 Si at 2.604, 4 Si at 2.609, 4 Si at 2.617", "bader_charge_e": 0.08}, "neighbours_ang": "2 Si at 2.641, 4 Si at 2.671, 2 Si at 2.677, 2 Si at 2.700, 2 W at 3.181", "move_off_the_site_ang": 0.03, "bader_charge_e": 0.45, "segregation_on_the_coarser_mesh_eV": 0.033}}, {"height_ang": -10.19, "segregation_energy_eV": {"r2SCAN": 0.008}, "r2SCAN": {"without_the_guest": {"neighbours_ang": "8 Si at 2.611, 2 Si at 2.613", "bader_charge_e": 0.08}, "neighbours_ang": "2 Si at 2.638, 4 Si at 2.670, 2 Si at 2.678, 2 Si at 2.707, 2 W at 3.186", "move_off_the_site_ang": 0.03, "bader_charge_e": 0.45, "segregation_on_the_coarser_mesh_eV": 0.009}}, {"height_ang": 12.46, "role": "the reference", "stands_at_eV": 0.0, "r2SCAN": {"without_the_guest": {"neighbours_ang": "10 Si at 2.611", "bader_charge_e": 0.08}, "neighbours_ang": "2 Si at 2.637, 4 Si at 2.670, 4 Si at 2.692, 4 W at 3.206", "move_off_the_site_ang": 0.0, "bader_charge_e": 0.45}}], "relaxation_volume_at_the_reference_from_the_cell's_pressure_r2SCAN_ang3": 4.5, "clean_fault_r2SCAN": {"energy_mJ_per_m2": 518, "expansion_along_the_normal_ang": -0.06, "volume_for_each_site_ang3": 13.38}, "perfect_crystal_r2SCAN": {"space_group": "I4/mmm (139)", "unstrained_cell_to_which_the_indices_refer": {"a_ang": 3.211, "b_ang": 3.211, "c_ang": 7.804, "alpha": 90.0, "beta": 90.0, "gamma": 90.0}, "bulk_modulus_at_fixed_shape_and_sites_GPa": 237}, "structures_r2SCAN": {"about": "The atoms are those nearest the guest, in Å from it, with z along the fault's normal.", "cell_ang": [[9.029, 0.0, 0.0], [4.46, 7.85, 0.0], [-2.257, 0.0, 24.918]], "at_a_height_of_-1.12_ang": ["Ga 0.000 0.000 0.000", "Si -1.148 -0.653 -2.125", "Si 1.143 0.663 -2.128", "Si 0.012 -2.590 0.193", "Si -2.228 -1.318 0.239", "Si 2.225 1.327 0.241", "Si -0.014 2.597 0.192", "Si 2.334 -1.356 0.224", "Si -2.338 1.364 0.224", "Si 0.009 -1.283 2.406", "Si -0.010 1.291 2.407", "W 1.156 -1.956 -2.069", "W -1.160 1.965 -2.069", "W -2.273 -0.009 2.461", "W 2.270 0.019 2.463", "Si -1.111 -3.270 -2.071", "Si 1.107 3.279 -2.072", "Si 3.408 -0.652 -2.065", "Si -3.412 0.661 -2.065", "Si -2.255 -2.597 2.455", "Si 2.254 2.608 2.455", "Si 2.260 -2.606 2.464", "Si -2.263 2.615 2.464", "W -0.002 0.005 -4.342", "W 3.365 1.970 -2.073", "W -3.370 -1.962 -2.074", "W -2.232 -3.921 0.189", "W -4.516 0.005 0.208", "W 0.030 -3.910 2.458", "W -0.034 3.919 2.457"], "at_the_reference": ["Ga 0.000 0.000 0.000", "Si -2.279 -1.327 0.000", "Si 2.279 1.327 0.000", "Si -0.053 2.669 0.000", "Si -2.295 1.364 0.000", "Si 2.295 -1.364 0.000", "Si 0.053 -2.669 0.000", "Si -1.112 -0.648 2.365", "Si 1.112 0.648 -2.365", "Si -1.113 -0.647 -2.365", "Si 1.113 0.647 2.365", "W -1.139 1.957 2.269", "W -1.139 1.958 -2.269", "W 1.139 -1.958 2.269", "W 1.139 -1.957 -2.269", "Si -3.400 0.653 2.286", "Si 3.400 -0.653 -2.286", "Si 1.112 3.279 2.286", "Si -3.400 0.654 -2.286", "Si 1.111 3.279 -2.286", "Si -1.111 -3.279 2.286", "Si 3.400 -0.654 2.286", "Si -1.112 -3.279 -2.286", "W -3.353 -1.952 2.272", "W 3.353 1.952 -2.272", "W -3.354 -1.952 -2.272", "W 3.354 1.952 2.272", "W 2.230 3.925 0.000", "W 4.514 0.000 0.000", "W -2.284 3.925 0.000"]}, "run_times": ["r²SCAN relaxation of the perfect crystal, in our DFT code (3 atoms): 45 s on 8 vCPUs (AMD EPYC).", "a search of a boundary's structures on the learned potential PET-MAD (33 atoms): 40 s on 16 vCPUs (Intel Xeon).", "r²SCAN relaxation of a fault, with single points of it and of the perfect crystal, in our DFT code (33 atoms): 418 s on 16 vCPUs (AMD EPYC).", "a search of a guest's sites and forms on the learned potential PET-MAD (132 atoms): 48 s on 16 vCPUs (AMD EPYC).", "r²SCAN runs of the wide cell without a guest, in our DFT code, 2 runs (132 atoms): 95 to 252 s each on 16 vCPUs (AMD EPYC).", "r²SCAN relaxation and single point of a guest at one site, in our DFT code, 5 runs (132 atoms): 671 to 1,434 s each on 16 vCPUs (Intel Xeon, Intel Xeon 6975P-C, Intel Xeon Platinum 8375C).", "PBEsol search for the perfect crystal's volume, in our DFT code (3 atoms): 11 s on 8 vCPUs (AMD EPYC).", "PBEsol single points on r²SCAN's structures, in our DFT code, 3 runs (132 atoms): 263 to 407 s each on 16 vCPUs (Intel Xeon).", "RPBE search for the perfect crystal's volume, in our DFT code (3 atoms): 21 s on 8 vCPUs (AMD EPYC).", "RPBE single points on r²SCAN's structures, in our DFT code, 3 runs (132 atoms): 405 to 1,188 s each on 16 vCPUs (AMD EPYC 9755, Intel Xeon)."]}